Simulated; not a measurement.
{"series": "Single impacts of F on Si(100)-(2×1), with one F on each dimer atom, along the normal, aimed at point 1 of an evenly scattered sequence", "what_changes": "the impact's energy", "about": "These values are gathered from the members' own records, and the series may have further members that aren't given here. A pair of members is compared in the methods that have both. The methods disagree on it if two put it in opposite orders, each by more than any stated margin, and it's otherwise too close to tell if one is within that margin. Signs are counted likewise. A percentage is null where the mean size is within the margin. Agreement between methods doesn't show that they're right.", "quantities": [{"quantity": "the share of its energy that the projectile takes away, in %", "methods_and_checks": ["Each value is from one trajectory of a neutral atom into a slab at rest, by Born–Oppenheimer dynamics in VASP in the functional that is named. It hasn't been checked against measurements. The periodic cells are small, which can change what leaves and the damage. Such cells were tested against much larger ones with Ar, on a learned potential. Where either cell lost an atom off its top, both lost as many in about 70%. The counts of broken bonds differed by 28% of their mean. Bonds are judged by distance."], "members": [{"member": "5 eV", "note": "In r²SCAN: The F stays, and once relaxed lies 3.0 Å beneath the host's top, bonded to 2 Si (1.76 to 1.78 Å). Nothing leaves within 280 fs. Once relaxed, atoms of the slab that have moved by over 1 Å: none. The furthest move is 0.62 Å. Bonds between its remaining atoms that are broken: 1 Si–Si. New ones: none. Its own record lists a doubt.", "r²SCAN": 0.0}, {"member": "25 eV", "note": "In r²SCAN: The F hasn't left by the end, when it's 3.1 Å beneath the host's top, with 0.0 eV of kinetic energy. Knocked out through the back: Si. The impact reaches the slab's back, so the slab wasn't relaxed. Its own record lists a doubt.", "r²SCAN": 0.0}]}, {"quantity": "the projectile's greatest depth beneath the host's highest atom, in Å", "methods_and_checks": ["Each value is from one trajectory of a neutral atom into a slab at rest, by Born–Oppenheimer dynamics in VASP in the functional that is named. It hasn't been checked against measurements."], "members": [{"member": "5 eV", "note": "Its own record lists a doubt.", "r²SCAN": 3.86}, {"member": "25 eV", "note": "Its own record lists a doubt.", "r²SCAN": 3.64}]}, {"quantity": "the greatest kinetic energy of any of the slab's atoms, in eV", "methods_and_checks": ["Each value is from one trajectory of a neutral atom into a slab at rest, by Born–Oppenheimer dynamics in VASP in the functional that is named. It hasn't been checked against measurements."], "members": [{"member": "5 eV", "note": "Its own record lists a doubt.", "r²SCAN": 1.83}, {"member": "25 eV", "note": "Its own record lists a doubt.", "r²SCAN": 21.93}]}, {"quantity": "the potential energy at the step with the greatest force on the projectile, in eV", "methods_and_checks": ["Single points in VASP on structures from one r²SCAN trajectory for each member, counted from the slab at rest and the projectile far away. All the methods share those structures, and what an impact leaves is partly chance, so their agreement doesn't make a jump between members a trend. No such energy has been checked against a measurement."], "members": [{"member": "5 eV", "note": "Its own record lists a doubt.", "r²SCAN": -0.01, "r²SCAN+rVV10": -0.12, "PBEsol": -0.87, "RPBE": 0.17}, {"member": "25 eV", "note": "Its own record lists a doubt.", "r²SCAN": 11.68, "r²SCAN+rVV10": 11.58, "PBEsol": 11.04, "RPBE": 12.39}], "agreement": {"margin": 0.2, "all methods": {"on_each_member's_sign": {"agree": 1, "disagree": 0, "too_close_to_tell": 1}, "on_each_pair's_order": {"agree": 1, "disagree": 0}}, "r²SCAN+rVV10 against r²SCAN": {"on_each_member's_sign": {"agree": 1, "disagree": 0, "too_close_to_tell": 1}, "on_each_pair's_order": {"agree": 1, "disagree": 0}, "mean_difference": -0.105, "mean_absolute_difference_as_percent_of_the_mean_size": 1.8, "mean_absolute_difference_in_changes_between_members_as_percent_of_their_mean_size": 0.1}, "PBEsol against r²SCAN": {"on_each_member's_sign": {"agree": 1, "disagree": 0, "too_close_to_tell": 1}, "on_each_pair's_order": {"agree": 1, "disagree": 0}, "mean_difference": -0.75, "mean_absolute_difference_as_percent_of_the_mean_size": 12.8, "mean_absolute_difference_in_changes_between_members_as_percent_of_their_mean_size": 1.9}, "RPBE against r²SCAN": {"on_each_member's_sign": {"agree": 1, "disagree": 0, "too_close_to_tell": 1}, "on_each_pair's_order": {"agree": 1, "disagree": 0}, "mean_difference": 0.445, "mean_absolute_difference_as_percent_of_the_mean_size": 7.6, "mean_absolute_difference_in_changes_between_members_as_percent_of_their_mean_size": 4.5}}}]}